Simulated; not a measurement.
{"formula": "K2RaSnPo4", "space_group": "I-42m", "property": "band gap", "method": {"name": "HSE06, without phonons or spin–orbit coupling, but for the values that name the coupling", "program": "dft", "known_error": "We have no test against measurement on compounds of Po or At, and in our tests on 56 of Tl, Pb or Bi, HSE06 without spin–orbit coupling missed the measured gap by 0.5 eV on average, and was usually too wide."}, "notes": ["The change that spin–orbit coupling makes to the gap is from HSE06 made self-consistent with it.", "In our tests on 16 gaps under 4 eV, HSE06 with the coupling was 0.2 eV narrower than measured on average, and it can be 1 eV narrower in an ionic crystal.", "Coordinates of k are in the reciprocal axes of the conventional cell.", "The remaining notes are on the crystal's structure and ground state.", "Nearly all the compounds of Po and Ra from which the hull is built are copies of like elements' compounds, so a missing competing phase is likelier than usual.", "The ground state's two gaps alone don't show whether spin–orbit coupling has inverted the bands."], "caution": "Some of these results are doubtful; see the notes after them.", "values": {"band_gap_eV": 1.05, "gap_type": "direct", "valence_top_at": "zone-boundary point k = (0, 0, 1)", "conduction_bottom_at": "zone-boundary point k = (0, 0, 1)", "least_direct_gap_eV": 1.05, "band_gap_with_spin_orbit_eV": 0.69, "gap_type_with_spin_orbit": "indirect", "least_direct_gap_with_spin_orbit_eV": 0.78}, "structure": {"cell": {"a": 8.601, "c": 8.662}, "sites": [["K", "4c", 0, 0.5, 0], ["Ra", "2a", 0, 0, 0], ["Sn", "2b", 0, 0, 0.5], ["Po", "8i", 0.1962, 0.1962, 0.3102]], "relaxed_in": "r²SCAN+rVV10", "starting_structure": "a guess, made by putting other elements into another crystal's structure, with its cell estimated from like compounds, by learned potentials and a fit to DFT's volumes"}, "ground_state": {"method": "r²SCAN+rVV10", "program": "dft", "energy_above_hull_meV_per_atom": 0, "band_gap_eV": 0.69, "band_gap_with_spin_orbit_eV": 0.44, "magnetic_order": "none"}, "notes_on_the_results": {"notes": ["In so narrow a gap the coupling may have inverted the bands, which this calculation doesn't check."]}, "run_times": {"this_property": ["HSE06 single point with band energies, 3 runs (8 atoms): from 31 s (32 k-points, bands at 1 k-point) to 73 s (4×4×4 k-mesh, bands at 1 k-point) on 32 vCPUs (Intel Xeon), summing to 2.4 min.", "HSE06+SOC single point (8 atoms, 32 k-points): 6.2 min on 32 vCPUs (Intel Xeon).", "Together these used 4.6 vCPU-hours."]}}